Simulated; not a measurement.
{"formula": "Cu15Ta3Nb2S20", "space_group": "P-42m", "property": "effective masses", "method": {"name": "r²SCAN without spin–orbit coupling or phonons, as the bare bands' conductivity masses, averaged over each edge's carriers at 300 K", "program": "The DFT code and BoltzTraP2 26.3.1", "known_error": "In our tests against HSE06 with spin–orbit coupling, r²SCAN's mean masses were 8% off for the electrons of 12 semiconductors and 13% off for the holes of nine, which were mostly too light."}, "notes": ["A carrier's mass is the harmonic mean over directions.", "The distance to the next band is the least at one k-point, among the states within 0.1 eV of the edge.", "Spin–orbit coupling on its heavy atoms can change the masses markedly.", "Spin–orbit coupling splits a degenerate valence top, and can make the holes' density-of-states mass lighter.", "Values are capped at 50 mₑ. A heavier mass is only rough, and the interpolation's noise can make it far too light.", "The calculated cell is nearly 5 copies of a smaller one. That folds the bands, so the next band can be the same one, brought from another wavevector.", "The remaining notes are on the crystal's structure and ground state.", "r²SCAN puts Cu's and Ag's filled d levels too high, so such a compound's gap is typically 0.6 to 1.1 eV too narrow, and can close."], "values": {"electron_mass_mₑ": 1.9, "electron_masses_by_direction_mₑ": {"in the ab plane": 1.2, "along c": "over 50"}, "electron_density_of_states_mass_mₑ": 2.1, "effective_density_of_conduction_states_at_300_K_per_cm3": 7.4e+19, "distance_to_the_next_conduction_band_eV": 0.14, "hole_mass_mₑ": 1.0, "hole_masses_by_direction_mₑ": {"in the ab plane": 0.98, "along c": 1.1}, "hole_density_of_states_mass_mₑ": 2.3, "effective_density_of_valence_states_at_300_K_per_cm3": 8.6e+19, "distance_to_the_next_valence_band_eV": 0.0}, "structure": {"cell": {"a": 5.49, "c": 27.449}, "sites": [["Cu", "1a", 0, 0, 0], ["Cu", "2f", 0.5, 0, 0.5], ["Cu", "2g", 0, 0, 0.1996], ["Cu", "2g", 0, 0, 0.3999], ["Cu", "4m", 0, 0.5, 0.0999], ["Cu", "4m", 0, 0.5, 0.2999], ["Ta", "1c", 0, 0, 0.5], ["Ta", "2g", 0, 0, 0.2998], ["Nb", "2g", 0, 0, 0.0999], ["S", "4n", 0.2431, 0.2431, 0.0513], ["S", "4n", 0.2425, 0.2425, 0.2513], ["S", "4n", 0.2425, 0.2425, 0.4515], ["S", "4n", 0.2425, 0.2425, 0.6516], ["S", "4n", 0.243, 0.243, 0.8515]], "relaxed_in": "r²SCAN", "starting_structure": "a guess, made by putting other elements into another crystal's structure, and relaxing or resizing it with learned potentials"}, "ground_state": {"method": "r²SCAN", "program": "dft", "energy_above_hull_meV_per_atom": 0, "magnetic_order": "none"}, "notes_on_the_results": {"notes": ["Electrons: 1.25 mₑ in the ab plane and 81 along c, with a harmonic mean of 1.86. Their density-of-states mass, with all bands and valleys, is 2.06 mₑ. At the edge's own wavevector, the next band lies 0.15 eV higher. Among the states within 0.1 eV of the edge, that vertical distance falls to about 0.14 eV.", "Three bands meet at the valence top, to within 5 meV."]}, "run_times": {"this_property": ["r²SCAN single point with band energies, 6 runs (40 atoms, 25 k-points): from 27 s (bands at 15 k-points) to 6.0 min (bands at 320 k-points) on 16 vCPUs (AMD EPYC), summing to 20 min.", "r²SCAN single point with band energies (40 atoms, 25 k-points, bands at 1 k-point): 28 s on 4 vCPUs (AMD EPYC).", "BoltzTraP2, band interpolation and Boltzmann transport (40 atoms, 19 bands, 450 irreducible k-points): 9 s on 4 vCPUs (AMD EPYC).", "Together these used 5.4 vCPU-hours."]}}